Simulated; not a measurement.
{"series": "Cu clusters on monolayer h-BN", "what_changes": "the number of atoms", "about": "These values are gathered from the members' own records, and the series may have further members that aren't given here. A pair of members is compared in the methods that have both. The methods disagree on it if two put it in opposite orders, each by more than any stated margin, and it's otherwise too close to tell if one is within that margin. Signs are counted likewise. A percentage is null where the mean size is within the margin. Agreement between methods doesn't show that they're right.", "quantities": [{"quantity": "binding of the last atom, against a lone adatom, in eV", "methods_and_checks": ["Slab DFT in our DFT code, on the lowest flat and heaped clusters that a search with learned potentials and DFT found. Each semilocal method relaxed those, and any hybrid's or VASP's values are single points. A positive binding is a gain. One that breaks or much stretches a bond of the slab counts as reacted, and is used only where no other was found, or where most clusters react. A cluster is heaped if an atom sits on top of others, or stands over 1.2 Å above one and clearly further from the slab, so an upright one counts. Any other is called flat, and can be tilted, puckered or even three-dimensional. Either may be a saddle. This method missed our own marks against measurements. In r²SCAN+rVV10, dimers' binding on metals had a median error of 47% (0.09 eV; always guessing the measured median gives 34%), too strong in 6 of 14, with the right sign in 10 of 11 changes over 0.1 eV. Lone atoms' binding, nearly all on metals, had a median error of 26% (0.53 eV; always guessing the measured median gives 15%), too strong in 21 of 26, with the right sign in 48 of 62 changes over 0.1 eV. Whether the flat cluster of six is the lower gave the observed wetting in 50 of 59 pairs, and wrongly said 'wets' in 9 and 'does not wet' in 0, while guessing that metals alone are wetted gets 50. No nitride, silica or passivated face was among these. The search can miss a form's lowest cluster, and the slab, its mesh or a sheet's cell can be too small. A search of twice the effort from another seed, on 25 random pairs whose surface mostly stays intact, ended over 0.1 eV lower for 8 of 129 structures and as much higher for 1 (by at most 1.2 eV, or 11% of that one's binding against free atoms). It found 6 forms that the first hadn't, and missed 3. With a denser mesh (and a metal one layer thicker) or a wider sheet, the binding per atom of 12 clusters of four against free atoms moved by at most 0.09 eV (2%). Heaped less flat moved by at most 0.11 eV (10% of its mean size), but for one case whose new search missed the lowest heap, by 2.0 eV."], "members": [{"member": "2 atoms", "r²SCAN+rVV10": 2.16, "PBEsol": 2.42, "rev-vdW-DF2": 2.31, "HSE06+D3(BJ)": 2.2}, {"member": "3 atoms", "r²SCAN+rVV10": 1.36, "PBEsol": 1.38, "rev-vdW-DF2": 1.22}, {"member": "4 atoms", "r²SCAN+rVV10": 2.26, "PBEsol": 2.47, "rev-vdW-DF2": 2.19}, {"member": "5 atoms", "note": "Its flat form's atoms differ in height by 1.2 Å, so that form isn't a level layer.", "r²SCAN+rVV10": 1.98, "PBEsol": 1.98, "rev-vdW-DF2": 1.83}, {"member": "6 atoms", "note": "Its flat form's atoms differ in height by 1.1 Å, so that form isn't a level layer.", "r²SCAN+rVV10": 2.55, "PBEsol": 2.64, "rev-vdW-DF2": 2.46}], "agreement": {"margin": 0.05, "all methods": {"on_each_member's_sign": {"agree": 5, "disagree": 0}, "on_each_pair's_order": {"agree": 9, "disagree": 1}}, "PBEsol against r²SCAN+rVV10": {"on_each_member's_sign": {"agree": 5, "disagree": 0}, "on_each_pair's_order": {"agree": 9, "disagree": 0, "too_close_to_tell": 1}, "mean_difference": 0.116, "mean_absolute_difference_as_percent_of_the_mean_size": 5.6, "mean_absolute_difference_in_changes_between_members_as_percent_of_their_mean_size": 26.7}, "rev-vdW-DF2 against r²SCAN+rVV10": {"on_each_member's_sign": {"agree": 5, "disagree": 0}, "on_each_pair's_order": {"agree": 9, "disagree": 1}, "mean_difference": -0.06, "mean_absolute_difference_as_percent_of_the_mean_size": 5.8, "mean_absolute_difference_in_changes_between_members_as_percent_of_their_mean_size": 25.2}}}, {"quantity": "energy per atom over the bulk metal, in eV", "methods_and_checks": ["Slab DFT in our DFT code, on the lowest flat and heaped clusters that a search with learned potentials and DFT found. Each semilocal method relaxed those, and any hybrid's or VASP's values are single points. A positive binding is a gain. One that breaks or much stretches a bond of the slab counts as reacted, and is used only where no other was found, or where most clusters react. A cluster is heaped if an atom sits on top of others, or stands over 1.2 Å above one and clearly further from the slab, so an upright one counts. Any other is called flat, and can be tilted, puckered or even three-dimensional. Either may be a saddle. This method missed our own marks against measurements. In r²SCAN+rVV10, dimers' binding on metals had a median error of 47% (0.09 eV; always guessing the measured median gives 34%), too strong in 6 of 14, with the right sign in 10 of 11 changes over 0.1 eV. Lone atoms' binding, nearly all on metals, had a median error of 26% (0.53 eV; always guessing the measured median gives 15%), too strong in 21 of 26, with the right sign in 48 of 62 changes over 0.1 eV. Whether the flat cluster of six is the lower gave the observed wetting in 50 of 59 pairs, and wrongly said 'wets' in 9 and 'does not wet' in 0, while guessing that metals alone are wetted gets 50. No nitride, silica or passivated face was among these. The search can miss a form's lowest cluster, and the slab, its mesh or a sheet's cell can be too small. A search of twice the effort from another seed, on 25 random pairs whose surface mostly stays intact, ended over 0.1 eV lower for 8 of 129 structures and as much higher for 1 (by at most 1.2 eV, or 11% of that one's binding against free atoms). It found 6 forms that the first hadn't, and missed 3. With a denser mesh (and a metal one layer thicker) or a wider sheet, the binding per atom of 12 clusters of four against free atoms moved by at most 0.09 eV (2%). Heaped less flat moved by at most 0.11 eV (10% of its mean size), but for one case whose new search missed the lowest heap, by 2.0 eV."], "members": [{"member": "2 atoms", "r²SCAN+rVV10": 2.48, "PBEsol": 2.39, "rev-vdW-DF2": 2.09}, {"member": "3 atoms", "r²SCAN+rVV10": 2.39, "PBEsol": 2.33, "rev-vdW-DF2": 2.06}, {"member": "4 atoms", "r²SCAN+rVV10": 2.12, "PBEsol": 2.03, "rev-vdW-DF2": 1.81}, {"member": "5 atoms", "note": "Its flat form's atoms differ in height by 1.2 Å, so that form isn't a level layer.", "r²SCAN+rVV10": 2.01, "PBEsol": 1.95, "rev-vdW-DF2": 1.73}, {"member": "6 atoms", "note": "Its flat form's atoms differ in height by 1.1 Å, so that form isn't a level layer.", "r²SCAN+rVV10": 1.84, "PBEsol": 1.78, "rev-vdW-DF2": 1.57}], "agreement": {"margin": 0.04, "all methods": {"on_each_member's_sign": {"agree": 5, "disagree": 0}, "on_each_pair's_order": {"agree": 9, "disagree": 0, "too_close_to_tell": 1}}, "PBEsol against r²SCAN+rVV10": {"on_each_member's_sign": {"agree": 5, "disagree": 0}, "on_each_pair's_order": {"agree": 10, "disagree": 0}, "mean_difference": -0.072, "mean_absolute_difference_as_percent_of_the_mean_size": 3.3, "mean_absolute_difference_in_changes_between_members_as_percent_of_their_mean_size": 5.4}, "rev-vdW-DF2 against r²SCAN+rVV10": {"on_each_member's_sign": {"agree": 5, "disagree": 0}, "on_each_pair's_order": {"agree": 9, "disagree": 0, "too_close_to_tell": 1}, "mean_difference": -0.316, "mean_absolute_difference_as_percent_of_the_mean_size": 14.6, "mean_absolute_difference_in_changes_between_members_as_percent_of_their_mean_size": 17.5}}}, {"quantity": "heaped less flat, for the whole cluster (positive if flat is lower), in eV", "methods_and_checks": ["Slab DFT in our DFT code, on the lowest flat and heaped clusters that a search with learned potentials and DFT found. Each semilocal method relaxed those, and any hybrid's or VASP's values are single points. A positive binding is a gain. One that breaks or much stretches a bond of the slab counts as reacted, and is used only where no other was found, or where most clusters react. A cluster is heaped if an atom sits on top of others, or stands over 1.2 Å above one and clearly further from the slab, so an upright one counts. Any other is called flat, and can be tilted, puckered or even three-dimensional. Either may be a saddle. This method missed our own marks against measurements. In r²SCAN+rVV10, dimers' binding on metals had a median error of 47% (0.09 eV; always guessing the measured median gives 34%), too strong in 6 of 14, with the right sign in 10 of 11 changes over 0.1 eV. Lone atoms' binding, nearly all on metals, had a median error of 26% (0.53 eV; always guessing the measured median gives 15%), too strong in 21 of 26, with the right sign in 48 of 62 changes over 0.1 eV. Whether the flat cluster of six is the lower gave the observed wetting in 50 of 59 pairs, and wrongly said 'wets' in 9 and 'does not wet' in 0, while guessing that metals alone are wetted gets 50. No nitride, silica or passivated face was among these. The search can miss a form's lowest cluster, and the slab, its mesh or a sheet's cell can be too small. A search of twice the effort from another seed, on 25 random pairs whose surface mostly stays intact, ended over 0.1 eV lower for 8 of 129 structures and as much higher for 1 (by at most 1.2 eV, or 11% of that one's binding against free atoms). It found 6 forms that the first hadn't, and missed 3. With a denser mesh (and a metal one layer thicker) or a wider sheet, the binding per atom of 12 clusters of four against free atoms moved by at most 0.09 eV (2%). Heaped less flat moved by at most 0.11 eV (10% of its mean size), but for one case whose new search missed the lowest heap, by 2.0 eV."], "members": [{"member": "5 atoms", "note": "Its flat form's atoms differ in height by 1.2 Å, so that form isn't a level layer.", "r²SCAN+rVV10": -0.23, "PBEsol": -0.29, "rev-vdW-DF2": -0.22}, {"member": "6 atoms", "note": "Its flat form's atoms differ in height by 1.1 Å, so that form isn't a level layer.", "r²SCAN+rVV10": -0.27, "PBEsol": -0.39, "rev-vdW-DF2": -0.12, "HSE06+D3(BJ)": -0.09}], "agreement": {"margin": 0.05, "all methods": {"on_each_member's_sign": {"agree": 2, "disagree": 0}, "on_each_pair's_order": {"agree": 0, "disagree": 1}}, "PBEsol against r²SCAN+rVV10": {"on_each_member's_sign": {"agree": 2, "disagree": 0}, "on_each_pair's_order": {"agree": 0, "disagree": 0, "too_close_to_tell": 1}, "mean_difference": -0.09, "mean_absolute_difference_as_percent_of_the_mean_size": 36.0, "mean_absolute_difference_in_changes_between_members_as_percent_of_their_mean_size": null}, "rev-vdW-DF2 against r²SCAN+rVV10": {"on_each_member's_sign": {"agree": 2, "disagree": 0}, "on_each_pair's_order": {"agree": 0, "disagree": 0, "too_close_to_tell": 1}, "mean_difference": 0.08, "mean_absolute_difference_as_percent_of_the_mean_size": 32.0, "mean_absolute_difference_in_changes_between_members_as_percent_of_their_mean_size": null}}}]}